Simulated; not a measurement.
{"series": "Sn in place of Ta at the dislocations of Ta", "what_changes": "the dislocation", "about": "These values are gathered from the members' own records, and the series may have further members that aren't given here. A pair of members is compared in the methods that have both. The methods disagree on it if two put it in opposite orders, each by more than any stated margin, and it's otherwise too close to tell if one is within that margin. Signs are counted likewise. A percentage is null where the mean size is within the margin. Agreement between methods doesn't show that they're right.", "quantities": [{"quantity": "the binding energy at the best place found, in eV (positive for attraction)", "methods_and_checks": ["Plane-wave PAW DFT, on periodic arrays of dislocations 1 to 4 nm apart. PBEsol relaxed the structures, or RPBE those of Fe, Co and Ni, and the other methods are single points. This kind of calculation narrowly missed its check against measurements. r²SCAN gave 9 of 13 bindings within a factor of 1.5 (median error 18%), while H in Al, N in Fe, O in Ta and Ag in Al were 36 to 70% too weak. Differences between like cases had 13 of 16 signs right, but a median error of 53%, where 50% was allowed. That covers only the hosts Al, Fe, Ni, Cu, Ag, Ta and W."], "members": [{"member": "1/2⟨111⟩ 71° mixed dislocation", "note": "Its record lists doubts.", "r²SCAN": 0.06}, {"member": "1/2⟨111⟩ edge dislocation", "PBEsol": 0.2, "r²SCAN": 0.1, "RPBE": 0.19}, {"member": "1/2⟨111⟩ screw dislocation", "note": "Its record lists doubts.", "RPBE": 0.14}, {"member": "⟨100⟩ edge dislocation", "PBEsol": 0.48, "r²SCAN": 0.51, "RPBE": 0.49}]}]}